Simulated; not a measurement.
{"reaction": "WOCl4 + CH3 → WOCl3 + CH3Cl", "what": "Abstraction in the gas: CH3 takes Cl from W.", "about": "One reaction of two uncharged molecules in the gas. The first is a precursor for atomic layer or chemical vapour deposition, a fragment of one or the product of its earlier exchanges, and the other a co-reactant, etchant, by-product or radical that it may meet. Such reactions run where doses overlap, and are only analogues of those on a surface. The reaction was listed by rule, so the same pair may react faster in another way, and its molecules may never have been made. Each is taken as a monomer, though some, such as BH3 and many of Al's, dimerise. Formulas show which atoms are joined, and no multiple bonds.", "method": {"program": "PySCF 2.15.1, in Gaussian basis sets with density fitting. Elements beyond Kr have scalar-relativistic core potentials, and lighter ones no relativity.", "search": "The learned potential OrbMol-v2 searched each molecule's shapes, conformers and spins. It sought the path from random guesses with the bonds half made, and by drawing the free molecules together, and followed each saddle down on both sides. Isomers of one complex are taken to interconvert freely.", "structures": "The lowest few forms of each molecule and the lowest path's saddles were relaxed in ωB97X-D3(BJ), in def2-TZVP with def2-SVP on C and H. So were that path's intermediates, and the reactants' complex and the deepest one where the potential binds them by over 34 kJ/mol, in one whole spin. That functional also gave the harmonic vibrations (by finite differences), the dipoles, the Mayer bond orders and the Hirshfeld charges, whose free atoms are spherical, spin-restricted Hartree–Fock ones.", "energies": "Single points on those structures in def2-TZVPD, with no counterpoise correction. ωB97M-V is the main method, and each molecule has the spin that is lowest in it. Open shells are unrestricted, and so is a singlet saddle, pair's complex or molecule with a partly filled d shell, where ωB97X-D3(BJ) finds that lower. Those states were tested for stability only in that functional, from which the others start. The d⁰ molecules of Cr, Ru and Os were tested too, unless a doubt says otherwise, but are taken as open shells only where all four functionals prefer that by 8 kJ/mol or more, since exact exchange favours it. Other singlet molecules are restricted and untested. r²SCAN has no exact exchange, and usually puts barriers too low. Spin–orbit coupling is left out, but for the levels of free O, OH and halogen atoms, which are from separate first-order PBE0 runs in our DFT code.", "CCSD(T)": "On restricted Hartree–Fock orbitals with a frozen core, in def2-TZVPP, plus MP2's change on going to def2-QZVPP. It isn't extrapolated to a complete basis. Transition metals' outer s and p shells, and the d shells of Ga to Br and In to I, are correlated in these valence bases with no counterpoise correction, which overbinds their saddles and complexes (by up to 26 kJ/mol, or 39%, in a few tests in MP2).", "thermal_terms": "Ideal gases at 1 bar, of rigid rotors with unscaled harmonic vibrations, each in one conformer. The entropy of modes under about 100 cm⁻¹ is damped by Grimme's formula. All the methods share these terms.", "rates": "Transition-state theory from the free reactants over each saddle, with Eckart's tunnelling. That is in series with their meeting, as hard spheres 5 Å across, and with the products' parting, by detailed balance with such a meeting (or for a single product, with its falling apart at kT/h). They're forward rates, in the limit of high pressure, with any complex in a steady state. An error of 10 kJ/mol changes one eightfold at 300 °C. The shared entropies' error can be tenfold too, and isn't in the spread."}, "known_errors": ["Against measurements on small molecules, ωB97M-V missed three of our five marks. Its reaction enthalpies are off by 7 kJ/mol on average (8%) in 27 cases with no transition metal, which passed, and by 20 (24%) in 14 with one, which missed. Its 16 rates of abstraction are off threefold on average, which passed. Its 12 other rates are off twentyfold, and their changes between like cases by 106%, which missed. The worst are its only two of transition metals: Ti(NMe2)4 with NH3 is ten million times too slow, for no known reason, and Fe(CO)4 with H2, which changes spin, 20,000 times too fast. Its 20 activation energies are off by 7 kJ/mol (42%), which missed. In that order CCSD(T), which lacks that Ti case, is off by 6%, 16%, elevenfold, eightfold and 21%. Four more cases have no calculated rate. Nearly all the rates are of silanes and germanes, and none is of Mo, W, Ru, Rh or Ir, nor of an exchange between centres, a silylation, an addition to an oxo or a transfer of O.", "In 47 random cases with a rate, most of them small, a separate search from other random starts gave one over ten times higher in 1 (2%), by 300,000 times, and over ten times lower in 2.", "DFT refines only the potential's lowest saddle for a stage, unless that fails. "], "molecules": {"WOCl4": {"spin": "singlet", "reacting_bonds": ["W–Cl 2.28 Å, order 1.10"], "charges_e": ["W +0.69"], "dipole_D": 0.46, "symmetry_number": 4}, "CH3": {"spin": "doublet", "dipole_D": 0.0, "symmetry_number": 6}, "WOCl3": {"spin": "doublet", "charges_e": ["W +0.63"], "dipole_D": 1.29, "symmetry_number": 1}, "CH3Cl": {"spin": "singlet", "reacting_bonds": ["C–Cl 1.77 Å, order 0.97"], "charges_e": ["C -0.08"], "dipole_D": 1.95, "symmetry_number": 3}}, "reaction_enthalpy_at_298_K_kJ_mol": {"ωB97M-V": -84.8, "PW6B95-D3(BJ)": -68.6, "PBE0-D3(BJ)": -64.6, "r²SCAN-D4": -28.6, "CCSD(T)": -62.0, "range": "56.2 kJ/mol, 91% of their mean size", "signs": "agree"}, "of_which_zero_point_kJ_mol": 16.3, "reaction_entropy_at_298_K_J_mol_K": 35.3, "ωB97M-V_reaction_free_energy_at_1_bar_kJ_mol": {"100 °C": -97.7, "200 °C": -100.3, "300 °C": -102.6, "400 °C": -104.6}, "paths": [{"whole_spin": "doublet", "tries": 264, "path": "The lowest found. A lower one may exist.", "stages": [{"saddle_between": "the reactants' complex and the products' complex, by descents in DFT", "imaginary_mode_cm-1": "378i", "enthalpy_over_the_free_reactants_at_298_K_kJ_mol": {"ωB97M-V": 11.9, "PW6B95-D3(BJ)": -4.6, "PBE0-D3(BJ)": -3.8, "r²SCAN-D4": -6.1, "CCSD(T)": 16.2, "range": "22.3 kJ/mol, 262% of their mean size", "signs": "differ"}, "of_which_zero_point_kJ_mol": 8.8, "entropy_at_298_K_J_mol_K": -119.6, "parting": ["W–Cl 2.28 Å, order 1.07"], "forming": ["C–Cl 2.58 Å, order 0.17"], "other_bonds_between_the_two": ["W–C 4.10 Å, order 0.15"], "charge_on_the_first_reactants_atoms_e": -0.08, "spin_on_them": 0.28, "structure_Å": "W 0.00 0.00 0.00; Cl 2.06 -0.64 0.77; Cl -1.43 1.17 -1.33; Cl 0.46 2.01 1.03; Cl 0.37 -1.38 -1.79; O -1.04 -0.81 1.00; C -2.06 0.02 -3.55; H -1.09 0.11 -4.05; H -2.35 -0.95 -3.14; H -2.82 0.77 -3.74"}], "lowest_complexes_found": [{"what": "the products' complex", "enthalpy_over_the_free_reactants_at_298_K_kJ_mol": {"ωB97M-V": -138.3, "PW6B95-D3(BJ)": -119.1, "PBE0-D3(BJ)": -117.9, "r²SCAN-D4": -81.5, "range": "56.8 kJ/mol, 50% of their mean size", "signs": "agree"}, "entropy_at_298_K_J_mol_K": -118.9, "parting": ["W–Cl 2.59 Å, order 0.39"], "forming": ["C–Cl 1.79 Å, order 0.91"], "charge_on_the_first_reactants_atoms_e": -0.17, "spin_on_them": 1.0}, {"what": "the reactants' complex", "enthalpy_over_the_free_reactants_at_298_K_kJ_mol": {"ωB97M-V": -21.4, "PW6B95-D3(BJ)": -23.9, "PBE0-D3(BJ)": -22.0, "r²SCAN-D4": -19.3, "range": "4.6 kJ/mol, 21% of their mean size", "signs": "agree"}, "entropy_at_298_K_J_mol_K": -112.9, "parting": ["W–Cl 2.29 Å, order 1.10"], "forming": ["C–Cl 3.27 Å, order 0.00"], "other_bonds_between_the_two": ["W–C 2.92 Å, order 0.30"], "charge_on_the_first_reactants_atoms_e": -0.08, "spin_on_them": 0.17}]}], "rates": {"°C": [100, 200, 300, 400], "log10_rate_constant_cm3_per_molecule_and_s": {"ωB97M-V": [-14.4, -13.9, -13.6, -13.3], "PW6B95-D3(BJ)": [-12.1, -12.1, -12.1, -12.0], "PBE0-D3(BJ)": [-12.2, -12.2, -12.2, -12.1], "r²SCAN-D4": [-11.9, -11.9, -11.9, -11.9], "CCSD(T)": [-15.0, -14.4, -14.0, -13.6], "range": [3.1, 2.5, 2.1, 1.7]}, "ωB97M-V_log10_chance_per_collision": [-5.1, -4.7, -4.4, -4.2], "ωB97M-V_limited_at_300_°C_by": "a saddle", "ωB97M-V_tunnelling_factor_at_the_highest_saddle": [1.1, 1.1, 1.0, 1.0]}, "doubts": ["An open 5d shell has strong spin–orbit coupling, which is left out, and can move these energies by tens of kJ/mol."], "run_times": ["search over shapes, conformers and spins, with the learned potential OrbMol-v2, 4 runs (4 to 6 atoms): 13 to 20 s each on 4 vCPUs (AMD EPYC).", "ωB97X-D3(BJ) relaxations and vibrations, and single points in four functionals, in PySCF (6 atoms): 356 s on 8 vCPUs (AMD EPYC).", "ωB97X-D3(BJ) relaxations and vibrations, and single points in four functionals, in PySCF, 2 runs (4 to 5 atoms): 17 to 38 s each on 4 vCPUs (AMD EPYC).", "ωB97X-D3(BJ) relaxations and vibrations, and single points in four functionals, in PySCF (5 atoms): 663 s on 16 vCPUs (AMD EPYC).", "search for a reaction's path, with the learned potential OrbMol-v2, 2 runs (10 atoms): 255 to 315 s each on 16 vCPUs (AMD EPYC).", "ωB97X-D3(BJ) saddle search and vibrations, and single points in four functionals, in PySCF (10 atoms): 3,493 s on 8 vCPUs (AMD EPYC).", "ωB97X-D3(BJ) relaxation of a complex, its vibrations, and single points in four functionals, in PySCF, 2 runs (10 atoms): 966 to 1,638 s each on 8 vCPUs (AMD EPYC).", "CCSD(T) in a triple-zeta basis, and MP2 in that and a quadruple-zeta one, in PySCF (10 atoms): 11,980 s on 32 vCPUs (AMD EPYC).", "CCSD(T) in a triple-zeta basis, and MP2 in that and a quadruple-zeta one, in PySCF (6 atoms): 892 s on 8 vCPUs (AMD EPYC).", "CCSD(T) in a triple-zeta basis, and MP2 in that and a quadruple-zeta one, in PySCF, 2 runs (4 to 5 atoms): 11 to 18 s each on 4 vCPUs (AMD EPYC).", "CCSD(T) in a triple-zeta basis, and MP2 in that and a quadruple-zeta one, in PySCF (5 atoms): 819 s on 16 vCPUs (AMD EPYC)."]}